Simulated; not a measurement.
{"formula": "Ag3AsSe4", "space_group": "Pmn2_1", "property": "orbital make-up of the electronic states", "method": {"name": "r²SCAN+rVV10, with Löwdin's projections of the states", "program": "our DFT code", "known_error": "In our tests on 61 crystals, our DFT code and VASP agreed within 0.05 eV on a centre and 1 point on a share nine times in ten, but another choice of orbitals often changes a share by 10 to 60% of itself, and typically moves a centre by 0.1 eV, or by 0.3 for an early metal's d and 0.7 for a metal's p."}, "notes": ["Our DFT code projects the states on free atoms' orbitals, made orthogonal by Löwdin's method, and our own script averages over energy, so counts and shares are approximate.", "A shell's centre is the mean energy of the middle 80% of its filled states, over all its element's atoms, and its marks are the means around their 10% and 90% points. Its count includes its share of the bonds, so a formally empty shell has one too.", "Energies are from the valence-band top, and states are counted down to −12 eV, or −17 for As 4s, As 4p and Se 4p. A shell may have gaps between its marks, so its centre is a mean and needn't be a level. Weight in a distant band can pull a mark far out, and the centre too.", "The shares of the highest filled and the lowest empty state are means over any states that are degenerate with them. Those within 0.3 eV can differ, since a flatter band nearby can outweigh that state.", "The rest of the states lies in shells that aren't named, such as most elements' outer s, or in no orbital, as between the atoms. Most metals' empty p shells aren't projected on, so their neighbours' counts and shares take in part of that weight.", "These states are calculated without spin–orbit coupling, which would split Se 4p.", "The remaining notes are on the crystal's structure and ground state.", "r²SCAN+rVV10 puts Cu's and Ag's filled d levels too high, so such a compound's gap is typically 0.6 to 1.1 eV too narrow, and can close."], "structure": {"cell": {"a": 7.97, "b": 7.409, "c": 6.664}, "sites": [["Ag", "2a", 0, 0.1627, 0], ["Ag", "4b", 0.2001, 0.2792, 0.3701], ["As", "2a", 0, 0.7996, 0.3993], ["Se", "2a", 0, 0.0755, 0.5756], ["Se", "2a", 0, 0.8132, 0.0466], ["Se", "4b", 0.2354, 0.6292, 0.4978]], "relaxed_in": "r²SCAN+rVV10", "starting_structure": "a guess, made by putting other elements into another crystal's structure, and relaxing or resizing it with learned potentials"}, "values": {"filled_shells": {"Ag 4d": {"electrons_per_atom": 9.8, "centre_eV": -3.74, "lower_mark_eV": -4.8, "upper_mark_eV": -2.1}, "As 4s": {"electrons_per_atom": 1.5, "centre_eV": -12.76, "lower_mark_eV": -15.5, "upper_mark_eV": -8.5}, "As 4p": {"electrons_per_atom": 2.9, "centre_eV": null, "lower_mark_eV": null, "upper_mark_eV": -2.7}, "Se 4p": {"electrons_per_atom": 4.6, "centre_eV": -3.05, "lower_mark_eV": -5.9, "upper_mark_eV": -0.6}}, "shares_within_0.3_eV_of_the_valence_band_top_percent": {"Se 4p": 74, "Ag 4d": 22, "As 4p": 1, "the rest": 3}, "shares_within_0.3_eV_of_the_conduction_band_bottom_percent": {"Se 4p": 51, "As 4s": 14, "Ag 4d": 5, "As 4p": 1, "the rest": 29}, "shares_of_the_highest_filled_state_percent": {"Se 4p": 76, "Ag 4d": 22, "As 4p": 1, "the rest": 2}, "shares_of_the_lowest_empty_state_percent": {"Se 4p": 44, "As 4s": 14, "Ag 4d": 5, "the rest": 37}}, "ground_state": {"method": "r²SCAN+rVV10", "program": "our DFT code", "energy_above_hull_meV_per_atom": 39, "magnetic_order": "none"}, "notes_on_the_results": {"notes": ["Part of As 4p lies far down, among the s bands, which pull its lower mark down to −13.5 eV, and can pull its centre too, which comes out at −6.23 eV, so neither is given as a value.", "The remaining notes are on the crystal's structure and ground state.", "An estimate puts this formula's other structure higher. It rests on a stored DFT result in our DFT code's r²SCAN, shifted by a fit to the scale of our DFT code's r²SCAN+rVV10. Only the shift depends on a structure that a learned potential relaxed."]}, "run_times": {"this_property": ["Our DFT code, r²SCAN+rVV10 single point with density of states (16 atoms, 80 k-points, 504-point k-mesh for the density of states): 79 s on 16 vCPUs (AMD EPYC)."]}}